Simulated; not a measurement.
{"reaction": "SnCl4 + SiH2I2 → SnCl3I + SiH2ClI", "what": "Exchange of ligands in the gas: Cl on Sn changes places with I on the Si of SiH2I2.", "about": "One reaction of two uncharged molecules in the gas. The first is a precursor for atomic layer or chemical vapour deposition, a fragment of one or the product of its earlier exchanges, and the other a co-reactant, etchant, by-product or radical that it may meet. Such reactions run where doses overlap, and are only analogues of those on a surface. The reaction was listed by rule, so the same pair may react faster in another way, and its molecules may never have been made. Each is taken as a monomer, though some, such as BH3 and many of Al's, dimerise. Formulas show which atoms are joined, and no multiple bonds.", "method": {"program": "PySCF 2.15.1, in Gaussian basis sets with density fitting. Elements beyond Kr have scalar-relativistic core potentials, and lighter ones no relativity.", "search": "The learned potential OrbMol-v2 searched each molecule's shapes, conformers and spins. It sought the path from random guesses with the bonds half made, and by drawing the free molecules together, and followed each saddle down on both sides. Isomers of one complex are taken to interconvert freely.", "structures": "The lowest few forms of each molecule and the lowest path's saddles were relaxed in ωB97X-D3(BJ), in def2-TZVP with def2-SVP on C and H. So were that path's intermediates, and the reactants' complex and the deepest one where the potential binds them by over 34 kJ/mol, in one whole spin. That functional also gave the harmonic vibrations (by finite differences), the dipoles, the Mayer bond orders and the Hirshfeld charges, whose free atoms are spherical, spin-restricted Hartree–Fock ones.", "energies": "Single points on those structures in def2-TZVPD, with no counterpoise correction. ωB97M-V is the main method, and each molecule has the spin that is lowest in it. Open shells are unrestricted, and so is a singlet saddle, pair's complex or molecule with a partly filled d shell, where ωB97X-D3(BJ) finds that lower. Those states were tested for stability only in that functional, from which the others start. The d⁰ molecules of Cr, Ru and Os were tested too, unless a doubt says otherwise, but are taken as open shells only where all four functionals prefer that by 8 kJ/mol or more, since exact exchange favours it. Other singlet molecules are restricted and untested. r²SCAN has no exact exchange, and usually puts barriers too low. Spin–orbit coupling is left out, but for the levels of free O, OH and halogen atoms, which are from separate first-order PBE0 runs in our DFT code.", "CCSD(T)": "On restricted Hartree–Fock orbitals with a frozen core, in def2-TZVPP, plus MP2's change on going to def2-QZVPP. It isn't extrapolated to a complete basis. Transition metals' outer s and p shells, and the d shells of Ga to Br and In to I, are correlated in these valence bases with no counterpoise correction, which overbinds their saddles and complexes (by up to 26 kJ/mol, or 39%, in a few tests in MP2).", "thermal_terms": "Ideal gases at 1 bar, of rigid rotors with unscaled harmonic vibrations, each in one conformer. The entropy of modes under about 100 cm⁻¹ is damped by Grimme's formula. All the methods share these terms.", "rates": "Transition-state theory from the free reactants over each saddle, with Eckart's tunnelling. That is in series with their meeting, as hard spheres 5 Å across, and with the products' parting, by detailed balance with such a meeting (or for a single product, with its falling apart at kT/h). They're forward rates, in the limit of high pressure, with any complex in a steady state. An error of 10 kJ/mol changes one eightfold at 300 °C. The shared entropies' error can be tenfold too, and isn't in the spread."}, "known_errors": ["Against measurements on small molecules, ωB97M-V missed three of our five marks. Its reaction enthalpies are off by 7 kJ/mol on average (8%) in 27 cases with no transition metal, which passed, and by 20 (24%) in 14 with one, which missed. Its 16 rates of abstraction are off threefold on average, which passed. Its 12 other rates are off twentyfold, and their changes between like cases by 106%, which missed. The worst are its only two of transition metals: Ti(NMe2)4 with NH3 is ten million times too slow, for no known reason, and Fe(CO)4 with H2, which changes spin, 20,000 times too fast. Its 20 activation energies are off by 7 kJ/mol (42%), which missed. In that order CCSD(T), which lacks that Ti case, is off by 6%, 16%, elevenfold, eightfold and 21%. Four more cases have no calculated rate. Nearly all the rates are of silanes and germanes, and none is of Mo, W, Ru, Rh or Ir, nor of an exchange between centres, a silylation, an addition to an oxo or a transfer of O.", "In 47 random cases with a rate, most of them small, a separate search from other random starts gave one over ten times higher in 1 (2%), by 300,000 times, and over ten times lower in 2.", "DFT refines only the potential's lowest saddle for a stage, unless that fails. "], "molecules": {"SnCl4": {"spin": "singlet", "reacting_bonds": ["Sn–Cl 2.28 Å, order 1.04"], "charges_e": ["Sn +0.56"], "dipole_D": 0.02, "symmetry_number": 12}, "SiH2I2": {"spin": "singlet", "reacting_bonds": ["Si–I 2.41 Å, order 1.18"], "charges_e": ["Si +0.24"], "dipole_D": 0.84, "symmetry_number": 2}, "SnCl3I": {"spin": "singlet", "reacting_bonds": ["Sn–I 2.59 Å, order 1.11"], "charges_e": ["Sn +0.49"], "dipole_D": 1.53, "symmetry_number": 3}, "SiH2ClI": {"spin": "singlet", "reacting_bonds": ["Si–Cl 2.04 Å, order 1.18"], "charges_e": ["Si +0.30"], "dipole_D": 1.06, "symmetry_number": 1}}, "reaction_enthalpy_at_298_K_kJ_mol": {"ωB97M-V": -36.8, "PW6B95-D3(BJ)": -37.2, "PBE0-D3(BJ)": -35.2, "r²SCAN-D4": -35.9, "CCSD(T)": -35.9, "range": "2.0 kJ/mol, 6% of their mean size", "signs": "agree"}, "of_which_zero_point_kJ_mol": 0.6, "reaction_entropy_at_298_K_J_mol_K": 15.5, "ωB97M-V_reaction_free_energy_at_1_bar_kJ_mol": {"100 °C": -42.5, "200 °C": -43.9, "300 °C": -45.2, "400 °C": -46.6}, "paths": [{"whole_spin": "singlet", "tries": 192, "path": "The lowest found. A lower one may exist.", "stages": [{"saddle_between": "the reactants' complex and the products' complex, by descents in DFT", "imaginary_mode_cm-1": "135i", "enthalpy_over_the_free_reactants_at_298_K_kJ_mol": {"ωB97M-V": 100.8, "PW6B95-D3(BJ)": 85.9, "PBE0-D3(BJ)": 84.6, "r²SCAN-D4": 89.8, "CCSD(T)": 101.1, "range": "16.5 kJ/mol, 18% of their mean size", "signs": "agree"}, "of_which_zero_point_kJ_mol": 1.9, "entropy_at_298_K_J_mol_K": -165.8, "parting": ["Sn–Cl 2.69 Å, order 0.45", "Si–I 2.67 Å, order 0.68"], "forming": ["Sn–I 2.70 Å, order 0.81", "Si–Cl 2.29 Å, order 0.72"], "charge_on_the_first_reactants_atoms_e": -0.15, "structure_Å": "Sn 0.00 0.00 0.00; Cl 1.14 1.98 0.04; Cl 1.19 -1.90 -0.44; Cl 0.86 -0.36 2.52; Cl -1.20 0.20 -1.98; I -3.16 0.50 4.84; Si -0.89 0.41 3.80; H -0.28 -0.37 4.88; H -0.54 1.83 3.64; I -2.22 -0.02 1.53"}]}], "rates": {"°C": [100, 200, 300, 400], "log10_rate_constant_cm3_per_molecule_and_s": {"ωB97M-V": [-29.3, -26.2, -24.2, -22.8], "PW6B95-D3(BJ)": [-27.2, -24.6, -22.9, -21.6], "PBE0-D3(BJ)": [-27.0, -24.5, -22.8, -21.5], "r²SCAN-D4": [-27.8, -25.0, -23.2, -21.9], "CCSD(T)": [-29.3, -26.3, -24.3, -22.8], "range": [2.3, 1.8, 1.5, 1.3]}, "ωB97M-V_log10_chance_per_collision": [-19.6, -16.6, -14.6, -13.2], "ωB97M-V_limited_at_300_°C_by": "a saddle", "ωB97M-V_tunnelling_factor_at_the_highest_saddle": [1.0, 1.0, 1.0, 1.0]}, "run_times": ["search over shapes, conformers and spins, with the learned potential OrbMol-v2, 4 runs (5 atoms): 13 to 22 s each on 4 vCPUs (AMD EPYC, Intel Xeon).", "ωB97X-D3(BJ) relaxations and vibrations, and single points in four functionals, in PySCF, 2 runs (5 atoms): 148 to 232 s each on 8 vCPUs (Intel Xeon).", "ωB97X-D3(BJ) relaxations and vibrations, and single points in four functionals, in PySCF, 2 runs (5 atoms): 95 to 118 s each on 4 vCPUs (AMD EPYC).", "search for a reaction's path, with the learned potential OrbMol-v2, 2 runs (10 atoms): 169 to 174 s each on 16 vCPUs (AMD EPYC, Intel Xeon).", "ωB97X-D3(BJ) saddle search and vibrations, and single points in four functionals, in PySCF (10 atoms): 3,669 s on 16 vCPUs (AMD EPYC).", "CCSD(T) in a triple-zeta basis, and MP2 in that and a quadruple-zeta one, in PySCF (10 atoms): 5,473 s on 32 vCPUs (AMD EPYC).", "CCSD(T) in a triple-zeta basis, and MP2 in that and a quadruple-zeta one, in PySCF, 3 runs (5 atoms): 122 to 615 s each on 8 vCPUs (AMD EPYC, Intel Xeon).", "CCSD(T) in a triple-zeta basis, and MP2 in that and a quadruple-zeta one, in PySCF (5 atoms): 82 s on 4 vCPUs (AMD EPYC)."]}